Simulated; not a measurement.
{"formula": "Ag2GeTeO6", "space_group": "P-31c", "property": "elastic stiffness", "method": {"name": "r²SCAN, from the stresses under strains of about 1% with the atoms relaxed, at 0 K", "program": "dft", "known_error": "In our tests of r²SCAN on semiconductors and insulators without moments, the bulk modulus was typically 6% from the measured one (167 crystals), and the shear modulus 4%, mostly too high (57)."}, "notes": ["The constants are the independent ones, in Voigt's notation, with x along a and y in the plane of a and b.", "The first three moduli are a polycrystal's, as Hill's means of Reuss's and Voigt's bounds, and they give the sound speeds and the Debye temperature. The hydrostatic bulk modulus is a single crystal's, in the limit of zero pressure. The minimum conductivity is Cahill's estimate of what vibrations alone would carry in the same solid fully disordered, at high temperature, and isn't the crystal's.", "An elastically stable crystal can still have unstable vibrations.", "The values leave out spin–orbit coupling.", "The remaining notes are on the crystal's structure and ground state.", "r²SCAN puts Cu's and Ag's filled d levels too high, so such a compound's gap is typically 0.8 to 1.5 eV too narrow, and can close."], "caution": "Some of these results are doubtful; see the notes after them.", "structure": {"cell": {"a": 5.117, "c": 11.317}, "sites": [["Ag", "4f", "1/3", "2/3", 0.535], ["Ge", "2c", "1/3", "2/3", 0.25], ["Te", "2a", 0, 0, 0.25], ["O", "12i", 0.0539, 0.3393, 0.1545]], "relaxed_in": "r²SCAN", "starting_structure": "a guess, made by putting other elements into another crystal's structure, and relaxing or resizing it with learned potentials"}, "values": {"bulk_modulus_GPa": 119, "shear_modulus_GPa": 16.0, "young_modulus_GPa": 46.0, "poisson_ratio": 0.44, "elastically_stable": true, "elastic_constants_GPa": {"C11": 211, "C12": 129, "C13": 71.1, "C33": 148, "C44": 1.4, "C15": 1.1}, "density_g_per_cm3": 6.63, "hydrostatic_bulk_modulus_GPa": 114, "bulk_modulus_bounds_GPa": [114, 124], "shear_modulus_bounds_GPa": [3.3, 28.8], "universal_anisotropy_index": 39, "bulk_over_shear_modulus": 7.43, "young_moduli_along_x_y_z_GPa": [124, 124, 118], "linear_compressibilities_along_x_y_z_per_TPa": [1.91, 1.91, 4.91], "longitudinal_sound_speed_km_per_s": 4.6, "transverse_sound_speed_km_per_s": 1.56, "mean_sound_speed_km_per_s": 1.77, "debye_temperature_K": 225, "minimum_lattice_thermal_conductivity_W_per_m_K": 0.78}, "ground_state": {"method": "r²SCAN", "program": "dft", "energy_above_hull_meV_per_atom": 0, "magnetic_order": "none"}, "notes_on_the_results": {"notes": ["The crystal is so anisotropic that its polycrystal's shear modulus, and what follows from that, is only a rough guide. The stiffness against the strain ε₄ is so near zero that a small error could make the crystal unstable.", "With so soft a strain, the shear modulus, and all that follows from that, is rough."]}, "run_times": {"this_property": ["r²SCAN relaxation in a fixed cell for the elastic constants, 5 runs (20 atoms, 256 k-points): from 13 s (3 steps) to 66 s (8 steps) on 16 vCPUs, summing to 3.9 min.", "r²SCAN single point for the elastic constants (20 atoms, 256 k-points): 21 s on 4 vCPUs (AMD EPYC).", "Together these used 64 vCPU-minutes."]}}